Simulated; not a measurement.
{"formula": "SrCa19", "space_group": "P4/mmm", "property": "relaxed structure and formation energy", "method": {"name": "r²SCAN", "program": "dft", "known_error": "On alloys and other crystals with few anions or none in our tests, it missed measured formation enthalpies by 0.05 eV per atom and volumes by 1.5% on average. Its competing phases and elements may have used any of our builds. Put on one zero, their energies agreed within 0.13 meV per atom in nine of ten, but about one magnetic run in fifty ended in another state."}, "notes": ["A learned potential took the relaxation's first steps, and DFT finished it. No distortion of lower symmetry was looked for, except any that an order of spins or orbitals brings, so the crystal may be unstable against one.", "The hull is built from a list of measured and predicted phases of these elements, in the same method. Most of those were relaxed by a learned potential and then loosely by DFT, which in a few left the potential's cell as it was.", "The states at the Fermi level are averaged over about 0.1 eV.", "A label such as Ca1 counts that element's sites, in the structure's order.", "The formation energy is relative to fcc Sr (ferromagnetic in r²SCAN, unlike the real metal; the moments lower that metal by about 8 meV per Sr atom) and fcc Ca.", "Our list of phases has no other structure of this formula, so none was compared."], "structure": {"cell": {"a": 5.591, "c": 28.009}, "sites": [["Sr", "1a", 0, 0, 0], ["Ca", "1c", 0.5, 0.5, 0], ["Ca", "2e", 0, 0.5, 0.5], ["Ca", "2g", 0, 0, 0.2031], ["Ca", "2g", 0, 0, 0.4011], ["Ca", "2h", 0.5, 0.5, 0.2035], ["Ca", "2h", 0.5, 0.5, 0.401], ["Ca", "4i", 0, 0.5, 0.1043], ["Ca", "4i", 0, 0.5, 0.3022]], "relaxed_in": "r²SCAN", "before_relaxation": {"source": "a guess, made by putting other elements into another crystal's structure, and relaxing or resizing it with learned potentials", "space_group": "P4/mmm", "cell": {"a": 5.613, "c": 27.751}, "sites": [["Sr", "1a", 0, 0, 0], ["Ca", "1c", 0.5, 0.5, 0], ["Ca", "2e", 0, 0.5, 0.5], ["Ca", "2g", 0, 0, 0.2027], ["Ca", "2g", 0, 0, 0.4011], ["Ca", "2h", 0.5, 0.5, 0.2031], ["Ca", "2h", 0.5, 0.5, 0.4011], ["Ca", "4i", 0, 0.5, 0.1039], ["Ca", "4i", 0, 0.5, 0.3019]]}}, "values": {"formation_energy_eV_per_atom": 0.003, "energy_above_hull_meV_per_atom": 3, "cohesive_energy_eV_per_atom": 2.07, "band_gap_eV": 0.0, "states_at_fermi_level_per_eV_per_atom": 1.24, "unenhanced_sommerfeld_coefficient_mJ_per_K2_per_mol_of_atoms": 2.92, "density_g_per_cm3": 1.61, "volume_Å3_per_atom": 43.78, "magnetic_order": "none", "dimensions_of_bonding": 3, "is_polar": false, "nearest_neighbours_Å": {"Ca–Ca": 3.93, "Sr–Ca": 3.95}, "neighbours": {"Sr": "12 Ca (4 at 3.95 and 8 at 4.04 Å) [cuboctahedron]", "Ca1": "4 Sr at 3.95 Å and 8 Ca at 4.04 Å [cuboctahedron]", "Ca2, Ca3, Ca4, Ca5, Ca6 and Ca8": "12 Ca at 3.93 to 3.95 Å [cuboctahedron]", "Ca7": "10 Ca at 3.93 to 4.04 Å and 2 Sr at 4.04 Å [cuboctahedron]"}, "lowest_mixture_of_other_formulas": [{"formula": "Ca", "share_of_atoms": 0.95}, {"formula": "Sr", "share_of_atoms": 0.05}], "energy_above_that_mixture_meV_per_atom": 3}, "notes_on_the_results": {"notes": ["The relaxed crystal is itself among the listed phases, one built by analogy with a form of SrCa₄Pb₁₅.", "No moments survive from a start with parallel spins."]}, "run_times": {"relaxation_and_ground_state": ["The learned potential PET-MAD, first guess at the structure, which DFT may not use (20 atoms): 10 s on 4 vCPUs (AMD EPYC).", "r²SCAN single point, 2 runs (20 atoms): 23 s (50 k-points, light settings) and 1.8 min (16 k-points, spin-polarised) on 4 vCPUs (AMD EPYC).", "r²SCAN single point (20 atoms, 50 k-points, spin-polarised, light settings): 12 s on 16 vCPUs (AMD EPYC).", "r²SCAN relaxation, 2 runs (20 atoms, 4 steps): 21 s (50 k-points) and 48 s (288 k-points) on 16 vCPUs (AMD EPYC).", "r²SCAN single point with band energies (20 atoms, 50 k-points, bands at 44 k-points): 15 s on 16 vCPUs (AMD EPYC).", "Together these used 35 vCPU-minutes."]}}